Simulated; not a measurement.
{"material": "Pmc2₁ ScAlN₂(110) [wurtzite (10-10)] on Pnma Sr₃SiO(100)", "family": "junctions of semiconductors and insulators", "design": {"substrate": "Sr3SiO", "film": "ScAlN2", "fit": 1}, "method": "One abrupt interface between two stoichiometric slabs in vacuum, at 0 K, with the film strained to the substrate. Indices are on the axes of each space group's standard setting. Each crystal was relaxed beforehand in r²SCAN+rVV10 in VASP. The learned potential PET-MAD ranked its faces and endings, and with D3 chose the arrangement, and but for magnetic metals and some other magnets set the film's thinning and inner displacements and each slab's far face, which DFT holds as they are. r²SCAN+rVV10 in our DFT code (PAW, 480 eV, dipole correction) relaxed up to 6 Å on each side of the interface, and the same atoms of each slab alone, for up to three pairs of endings. The values are those of the pair with the highest work of separation less the cost of its two cuts, which is the potential's less what the bare slabs gain in DFT. Band edges are those of the unstrained bulk crystals in HSE06, plus any spin–orbit shift from r²SCAN in VASP, lined up by the atoms' potentials in each slab's middle, and followed to the interface along any field there.", "check_against_measurements": {"summary": "The valence offsets were compared with published measurements on 103 pairs, whatever face was measured, and the conduction offsets on 40, many of them derived from measured gaps. They were 0.91 and 0.93 eV off (root mean square). Half of the valence offsets were within 0.38 eV, but 19 missed by over 1 eV, and the worst by 3.9 eV. Sorted afterwards, those with a face that is said to be made neutral by a partly filled plane, or with a warning of a field, did no better than predicting no change, and those with a gap of over 6 eV were about 1.2 eV off. The work and the dipole are unchecked. About a fifth of the library was added after this comparison: most of its magnets, ordered alloys and semimetals, every crystal of over 24 atoms, and those with Pr, Nd or a noble gas.", "properties": {"valence offset": {"bar": "missed, with a mean error in a change of 0.92 eV, against a bar of 0.35 and 1.76 for predicting no change", "least_change_taken_as_resolved": "0.95 eV"}, "conduction offset": {"bar": "missed, with a mean error in a change of 0.70 eV, against a bar of 0.35 and 1.42 for predicting no change", "least_change_taken_as_resolved": "0.95 eV"}}}, "warnings": ["ScAlN₂ is a small ordered cell, which stands for a crystal whose mixed atoms are usually disordered. Its gap and band edges may differ from a random one's by a few tenths of an eV.", "Nothing tests how far the two crystals would react in time, or whether this interface could be grown. Other faces, endings or oxygen contents can give very different values."], "substrate": {"formula": "Sr3SiO", "space_group": "Pnma", "lattice_lengths_A": [7.107, 10.057, 7.12], "face": "(100)", "cells_in_the_ending": 1, "outer_planes_before_relaxing": "Sr₂, Sr₂Si₂O₂ at 1.6 Å", "on_the_relaxed_bare_face": "each element's outermost atom lies at a depth of 0.0 Å for Sr, 1.3 Å for O and 1.5 Å for Si", "hse06_gap_eV": 0.68, "r2scan_rvv10_gap_without_spin_orbit_coupling_eV": 0.47, "spin_orbit_coupling_included": true, "bare_ionisation_energy_eV": 2.04, "bare_electron_affinity_eV": 1.35}, "film": {"formula": "ScAlN2", "space_group": "Pmc2_1", "lattice_lengths_A": [3.322, 5.916, 4.934], "face": "(110)", "cells_in_the_ending": 1, "outer_planes_before_relaxing": "ScAlN₂, ScAlN₂ at 1.0 Å, ScAlN₂ at 3.0 Å", "on_the_relaxed_bare_face": "each element's outermost atom lies at a depth of 0.0 Å for N, 0.0 Å for Sc and 0.3 Å for Al", "note": "The lattice lengths are the unstrained crystal's, and the bare levels the strained film's.", "hse06_gap_eV": 4.21, "r2scan_rvv10_gap_without_spin_orbit_coupling_eV": 3.37, "spin_orbit_coupling_included": false, "bare_ionisation_energy_eV": 5.23, "bare_electron_affinity_eV": 1.02}, "fit": "2 cells of ScAlN₂(110) on 1 of Sr₃SiO(100), with [1-10] along [001], in 71.6 Å² and 182 atoms; the film is strained by +5.0% and +1.9% in the plane and −4.5% along its normal", "values": {"valence_offset_eV": -3.01, "conduction_offset_eV": 0.52, "work_of_separation_J_per_m2": 1.39, "shortest_distance_across_A": 2.56, "interface_dipole_eV": 0.19, "alignment": "straddling (type I), with the lower conduction edge in Sr₃SiO and the higher valence edge in Sr₃SiO"}, "standard_errors": {}, "definitions": {"valence_offset_eV": "The film's valence edge less the substrate's.", "conduction_offset_eV": "The film's conduction edge less the substrate's.", "work_of_separation_J_per_m2": "The energy to part the interface into two relaxed slabs, with the film still strained.", "shortest_distance_across_A": "The shortest distance between an atom of the substrate and one of the film.", "interface_dipole_eV": "How far joining raises the film's levels against the substrate's, from where a common vacuum level puts them."}, "search": ["the learned potential PET-MAD, with D3's dispersion, relaxed 32 placings, and has a work of separation of 1.50 J/m² for this one", "Sr₃SiO ends, before relaxing and in one cell of its face, in Sr₂, Sr₂Si₂O₂ at 1.6 Å", "ScAlN₂ ends, before relaxing and in one cell of its face, in ScAlN₂, ScAlN₂ at 1.0 Å, ScAlN₂ at 3.0 Å", "ScAlN₂'s indices are on its ordered cell's axes, and its (110) is the (10-10) face of its parent wurtzite"], "other_endings": [], "bonding": "shortest distance across 2.56 Å (N–Sr, the film's atom first); contacts within 1.17 times their covalent radii and 0.7 Å of both atoms' shortest: N–Sr 5.6 per nm² at 2.56–2.81 Å, Al–Sr 5.6 per nm² at 2.95–3.69 Å, Sc–Si 2.8 per nm² at 2.98–3.06 Å", "structure": {"cell_A": [[7.12, 0.0, 0.0], [0.0, 10.057, 0.0], [0.0, 0.0, 57.6]], "symbols": "Sr Sr Si Sr O O Sr Si Sr Sr Sr Sr Si Sr O O Sr Si Sr Sr Sr Sr Si Sr O O Sr Si Sr Sr Sr Sr Si Sr O O Sr Si Sr Sr Sr Sr Si Sr O O Sr Si Sr Sr Sr Sr Si Sr O O Sr Si Sr Sr Sr Sr Si Sr O O Sr Si Sr Sr N Sc Al N N Al Sc N N Sc Al N N Al Sc N N Sc Al N N Al Sc N N Sc Al N N Al Sc N N Sc Al N N Al Sc N N Sc Al N N Al Sc N N Sc Al N N Al Sc N N Sc Al N N Al Sc N N Sc Al N N Al Sc N N Sc Al N N Al Sc N N Sc Al N N Al Sc N N Sc Al N N Al Sc N N Sc Al N N Al Sc N N Sc Al N N Al Sc N", "substrate_atoms": 70, "positions_from_the_learned_potential_A": [[1.29, 0.06, 7.27], [1.29, 4.97, 7.26], [0.22, 7.54, 8.7], [3.93, 2.52, 8.34], [3.38, 0.05, 8.56], [3.38, 4.97, 8.55], [3.5, 7.54, 8.58], [0.12, 2.51, 8.81], [5.57, 9.89, 10.0], [5.58, 5.19, 10.0], [2.04, 0.25, 10.62], [2.04, 4.78, 10.62], [3.63, 7.54, 11.97], [6.74, 2.51, 12.1], [7.11, 0.01, 12.11], [7.11, 5.01, 12.11], [0.33, 7.54, 12.08], [3.57, 2.52, 12.27], [5.16, 9.77, 13.69], [5.16, 5.32, 13.69], [1.6, 0.29, 14.04], [1.6, 4.74, 14.04], [7.1, 7.54, 15.53], [3.96, 2.51, 15.6], [3.56, 0.0, 15.64], [3.56, 5.03, 15.64], [3.16, 7.54, 15.69], [0.02, 2.51, 15.76], [5.52, 9.77, 17.24], [5.52, 5.32, 17.24], [1.96, 0.29, 17.6], [1.96, 4.74, 17.6], [3.58, 7.54, 19.08], [6.72, 2.51, 19.15], [0.0, 0.0, 19.2], [0.0, 5.03, 19.2], [0.4, 7.54, 19.24], [3.54, 2.51, 19.31], [5.16, 9.77, 20.8], [5.16, 5.32, 20.8], [1.6, 0.29, 21.15], [1.6, 4.74, 21.15], [7.1, 7.54, 22.63], [3.96, 2.51, 22.71], [3.56, 0.0, 22.75], [3.56, 5.03, 22.75], [3.16, 7.54, 22.79], [0.02, 2.51, 22.87], [5.52, 9.77, 24.35], [5.52, 5.32, 24.35], [1.96, 0.29, 24.7], [1.96, 4.74, 24.7], [3.54, 7.56, 26.04], [6.81, 2.52, 26.4], [0.0, 10.03, 26.29], [7.12, 5.05, 26.29], [0.39, 7.54, 26.37], [3.55, 2.52, 26.35], [5.01, 9.82, 27.73], [5.0, 5.34, 27.74], [1.49, 0.11, 28.43], [1.49, 4.89, 28.46], [7.07, 7.45, 29.72], [3.55, 2.53, 29.8], [3.61, 10.03, 29.64], [3.6, 5.12, 29.65], [3.17, 7.6, 30.17], [7.02, 2.42, 29.82], [5.69, 9.92, 31.07], [5.65, 4.98, 31.09], [6.05, 1.76, 50.08], [5.99, 9.85, 50.3], [2.32, 9.98, 50.01], [2.2, 1.67, 50.34], [0.71, 9.22, 49.55], [0.66, 7.3, 49.48], [4.03, 2.23, 49.59], [4.04, 9.44, 49.52], [0.72, 1.88, 47.54], [0.63, 9.78, 47.53], [4.08, 9.89, 47.61], [3.95, 1.71, 47.59], [2.5, 9.25, 46.81], [2.41, 7.35, 46.72], [5.82, 2.23, 46.82], [5.77, 9.44, 46.79], [2.46, 1.92, 44.84], [2.41, 9.79, 44.83], [5.84, 9.88, 44.89], [5.73, 1.71, 44.83], [4.27, 9.27, 44.04], [4.17, 7.37, 43.97], [0.46, 2.25, 44.03], [0.41, 9.44, 44.02], [4.17, 1.92, 42.08], [4.12, 9.79, 42.07], [0.42, 9.88, 42.12], [0.32, 1.71, 42.06], [5.97, 9.27, 41.27], [5.88, 7.37, 41.21], [2.17, 2.25, 41.26], [2.12, 9.44, 41.25], [5.88, 1.92, 39.31], [5.83, 9.79, 39.3], [2.13, 9.88, 39.36], [2.03, 1.71, 39.29], [0.56, 9.27, 38.5], [0.46, 7.37, 38.44], [3.88, 2.25, 38.5], [3.82, 9.44, 38.49], [0.54, 1.9, 36.55], [0.5, 9.78, 36.53], [3.86, 9.87, 36.62], [3.79, 1.72, 36.48], [2.35, 9.25, 35.68], [2.19, 7.37, 35.7], [5.7, 2.23, 35.81], [5.58, 9.42, 35.84], [2.23, 1.93, 33.75], [2.2, 9.81, 33.69], [5.65, 9.83, 33.99], [5.59, 1.66, 33.76], [4.13, 9.19, 32.97], [3.98, 7.48, 33.49], [0.28, 2.38, 32.79], [0.18, 9.36, 33.19], [6.05, 6.79, 50.08], [5.99, 4.83, 50.3], [2.32, 4.95, 50.01], [2.2, 6.7, 50.34], [0.71, 4.19, 49.55], [0.66, 2.27, 49.48], [4.03, 7.26, 49.59], [4.04, 4.41, 49.52], [0.72, 6.91, 47.54], [0.63, 4.75, 47.53], [4.08, 4.86, 47.61], [3.95, 6.73, 47.59], [2.5, 4.23, 46.81], [2.41, 2.32, 46.72], [5.82, 7.25, 46.82], [5.77, 4.41, 46.79], [2.46, 6.95, 44.84], [2.41, 4.76, 44.83], [5.84, 4.85, 44.89], [5.73, 6.74, 44.83], [4.27, 4.24, 44.04], [4.17, 2.34, 43.97], [0.46, 7.27, 44.03], [0.41, 4.42, 44.02], [4.17, 6.95, 42.08], [4.12, 4.76, 42.07], [0.42, 4.85, 42.12], [0.32, 6.74, 42.06], [5.97, 4.24, 41.27], [5.88, 2.34, 41.21], [2.17, 7.27, 41.26], [2.12, 4.42, 41.25], [5.88, 6.95, 39.31], [5.83, 4.76, 39.3], [2.13, 4.85, 39.36], [2.03, 6.74, 39.29], [0.56, 4.24, 38.5], [0.46, 2.34, 38.44], [3.88, 7.27, 38.5], [3.82, 4.42, 38.49], [0.54, 6.92, 36.56], [0.5, 4.74, 36.53], [3.87, 4.84, 36.62], [3.79, 6.74, 36.48], [2.35, 4.23, 35.69], [2.19, 2.35, 35.69], [5.71, 7.26, 35.84], [5.58, 4.38, 35.85], [2.24, 6.94, 33.74], [2.21, 4.76, 33.69], [5.65, 4.8, 34.01], [5.6, 6.69, 33.8], [4.15, 4.19, 32.98], [3.98, 2.45, 33.42], [0.29, 7.38, 32.85], [0.18, 4.37, 33.18]], "relaxed_positions_A": [[1.29, 0.06, 7.27], [1.29, 4.97, 7.26], [0.22, 7.54, 8.7], [3.93, 2.52, 8.34], [3.38, 0.05, 8.56], [3.38, 4.97, 8.55], [3.5, 7.54, 8.58], [0.12, 2.51, 8.81], [5.57, 9.89, 10.0], [5.58, 5.19, 10.0], [2.04, 0.25, 10.62], [2.04, 4.78, 10.62], [3.63, 7.54, 11.97], [6.74, 2.51, 12.1], [7.11, 0.01, 12.11], [7.11, 5.01, 12.11], [0.33, 7.54, 12.08], [3.57, 2.52, 12.27], [5.16, 9.77, 13.69], [5.16, 5.32, 13.69], [1.6, 0.29, 14.04], [1.6, 4.74, 14.04], [7.1, 7.54, 15.53], [3.96, 2.51, 15.6], [3.56, 0.0, 15.64], [3.56, 5.03, 15.64], [3.16, 7.54, 15.69], [0.02, 2.51, 15.76], [5.52, 9.77, 17.24], [5.52, 5.32, 17.24], [1.96, 0.29, 17.6], [1.96, 4.74, 17.6], [3.58, 7.54, 19.08], [6.72, 2.51, 19.15], [0.0, 0.0, 19.2], [0.0, 5.03, 19.2], [0.4, 7.54, 19.24], [3.54, 2.51, 19.31], [5.16, 9.77, 20.8], [5.16, 5.32, 20.8], [1.6, 0.29, 21.15], [1.6, 4.74, 21.15], [7.1, 7.54, 22.63], [3.96, 2.51, 22.71], [3.56, 0.0, 22.75], [3.56, 5.03, 22.75], [3.16, 7.54, 22.79], [0.02, 2.51, 22.87], [5.52, 9.77, 24.35], [5.52, 5.32, 24.35], [1.96, 0.29, 24.7], [1.96, 4.74, 24.7], [3.54, 7.55, 26.13], [6.83, 2.51, 26.34], [0.01, 10.03, 26.3], [7.13, 5.03, 26.3], [0.37, 7.53, 26.32], [3.54, 2.51, 26.39], [5.04, 9.84, 27.72], [5.03, 5.26, 27.73], [1.5, 0.1, 28.42], [1.5, 4.87, 28.45], [7.07, 7.45, 29.82], [3.57, 2.5, 29.74], [3.64, 10.01, 29.63], [3.64, 5.07, 29.64], [3.23, 7.54, 29.96], [7.01, 2.42, 29.88], [5.66, 9.91, 31.1], [5.64, 4.96, 31.11], [6.04, 1.8, 50.11], [5.98, 9.9, 50.33], [2.31, 10.02, 50.04], [2.19, 1.71, 50.37], [0.71, 9.26, 49.58], [0.65, 7.34, 49.52], [4.03, 2.27, 49.63], [4.03, 9.48, 49.56], [0.72, 1.92, 47.57], [0.62, 9.82, 47.56], [4.08, 9.93, 47.64], [3.94, 1.75, 47.62], [2.5, 9.3, 46.84], [2.41, 7.39, 46.75], [5.82, 2.27, 46.86], [5.77, 9.48, 46.82], [2.46, 1.96, 44.88], [2.41, 9.83, 44.87], [5.83, 9.92, 44.92], [5.73, 1.75, 44.86], [4.26, 9.31, 44.07], [4.16, 7.41, 44.01], [0.46, 2.29, 44.06], [0.41, 9.48, 44.05], [4.17, 1.96, 42.11], [4.12, 9.83, 42.1], [0.42, 9.92, 42.16], [0.32, 1.75, 42.09], [5.97, 9.31, 41.3], [5.87, 7.41, 41.24], [2.17, 2.29, 41.3], [2.11, 9.48, 41.29], [5.87, 1.96, 39.34], [5.82, 9.83, 39.33], [2.13, 9.92, 39.39], [2.02, 1.75, 39.33], [0.56, 9.31, 38.54], [0.46, 7.41, 38.47], [3.87, 2.29, 38.53], [3.82, 9.48, 38.52], [0.54, 1.94, 36.59], [0.5, 9.81, 36.54], [3.87, 9.92, 36.65], [3.79, 1.77, 36.54], [2.35, 9.3, 35.74], [2.2, 7.42, 35.72], [5.7, 2.27, 35.83], [5.58, 9.46, 35.9], [2.25, 1.95, 33.8], [2.21, 9.83, 33.73], [5.65, 9.87, 34.05], [5.59, 1.7, 33.82], [4.14, 9.25, 33.05], [3.99, 7.5, 33.45], [0.29, 2.39, 32.83], [0.19, 9.38, 33.3], [6.04, 6.83, 50.11], [5.98, 4.87, 50.33], [2.31, 4.99, 50.04], [2.19, 6.74, 50.37], [0.71, 4.23, 49.58], [0.65, 2.31, 49.52], [4.03, 7.3, 49.63], [4.03, 4.45, 49.56], [0.72, 6.95, 47.57], [0.62, 4.79, 47.56], [4.08, 4.9, 47.64], [3.94, 6.77, 47.62], [2.5, 4.27, 46.84], [2.41, 2.36, 46.75], [5.82, 7.29, 46.86], [5.77, 4.45, 46.82], [2.46, 6.99, 44.88], [2.41, 4.8, 44.87], [5.83, 4.89, 44.92], [5.73, 6.78, 44.86], [4.26, 4.28, 44.07], [4.16, 2.38, 44.01], [0.46, 7.32, 44.06], [0.41, 4.46, 44.05], [4.17, 6.99, 42.11], [4.12, 4.8, 42.1], [0.42, 4.89, 42.16], [0.32, 6.78, 42.09], [5.97, 4.28, 41.3], [5.87, 2.38, 41.24], [2.17, 7.32, 41.3], [2.11, 4.46, 41.29], [5.87, 6.99, 39.34], [5.82, 4.8, 39.33], [2.13, 4.89, 39.39], [2.02, 6.78, 39.33], [0.56, 4.28, 38.54], [0.46, 2.38, 38.47], [3.87, 7.32, 38.53], [3.82, 4.46, 38.52], [0.54, 6.96, 36.59], [0.5, 4.78, 36.54], [3.87, 4.89, 36.65], [3.79, 6.8, 36.54], [2.35, 4.28, 35.74], [2.2, 2.39, 35.72], [5.71, 7.3, 35.84], [5.58, 4.43, 35.91], [2.25, 6.97, 33.81], [2.22, 4.79, 33.73], [5.66, 4.84, 34.06], [5.6, 6.73, 33.83], [4.15, 4.23, 33.06], [3.98, 2.47, 33.4], [0.3, 7.4, 32.86], [0.19, 4.37, 33.29]], "largest_force_eV_per_A": 0.064}, "run_times": ["structure search with the learned potential PET-MAD and D3 (182 atoms): 505 s on 16 vCPUs (AMD EPYC).", "r²SCAN+rVV10 potentials and edges of a bulk crystal in our DFT code, 2 runs (8 to 20 atoms): 4 to 8 s each on 16 vCPUs (AMD EPYC).", "HSE06 band edges of a bulk crystal in our DFT code (20 atoms): 11 s on 60 vCPUs (AMD EPYC).", "HSE06 band edges of a bulk crystal in our DFT code (8 atoms): 5 s on 16 vCPUs (AMD EPYC).", "r²SCAN+rVV10 relaxation of a slab in our DFT code, 3 runs (70 to 182 atoms): 47 to 834 s each on 16 vCPUs (AMD EPYC, Intel Xeon).", "r²SCAN+rVV10 single point of a slab in our DFT code, 3 runs (70 to 182 atoms): 32 to 214 s each on 16 vCPUs (AMD EPYC, Intel Xeon)."]}